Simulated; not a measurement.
{"title": "P dissolved in TiAl₃, between its sites and at its vacancies", "series": ["Light impurities in TiAl₃, at Al vacancies", "Light impurities in TiAl₃, at Ti vacancies", "Light impurities in TiAl₃, between the sites", "P in intermetallic compounds, at vacancies", "P in intermetallic compounds, between the sites"], "method": "Plane-wave PAW DFT in VASP 6.6.1, in a neutral periodic cell of the ideal crystal, of fixed size, with no spin–orbit coupling. The supercells have no spin, though PBEsol tested the guest's main structures for a moment. The learned potentials PET-MAD-S 1.6 and PET-OMat-S 1.0 proposed structures and shaped the optimiser's steps, and give none of the values. r²SCAN relaxed them with quicker settings: a coarse 2×2×2 k-mesh, a smearing of 0.2 eV, a cutoff of 400 eV, and softer PAW datasets, some with fewer semicore shells. Those also gave the guest's force constants, by central differences with the host held still. Its final energies are single points at 500 eV, with the recommended or harder datasets, on a 5×5×4 mesh in the coarse mesh's density (Harris's energy), extrapolated from a smearing of 0.1 eV to none. For those each structure was given any symmetry that it had within 0.1 Å, and stretched to those datasets' lattice, which was relaxed at 800 eV. r²SCAN+rVV10, PBEsol and RPBE gave single points at those structures on the coarse mesh, stretched to each one's own lattice (for r²SCAN+rVV10 only to first order, by the pressure), and take r²SCAN's correction for the mesh and its force constants. Each relaxed its own gases and elements.", "search": "Each potential relaxed the guest from starts all over the crystal and within 2.8 Å of each vacancy, and shook the lowest forms. Forms with a neighbour of another element in the vacancy, and the guest at that neighbour's site, were also sought. r²SCAN screened the unlike low ones by single points, and relaxed the likeliest. A lower form can be missed, and the guest meets no other defect or guest. Twenty random cases were searched again, harder and from another seed but with the same potentials. They gave no lower interstitial, and one trap that was 0.04 eV lower. ", "definitions": "A solution energy is that of putting one guest atom in the crystal, in the lowest form found, and is positive where that costs energy. It's static unless it has the zero-point energies, of the guest and the gas alone. At a vacancy the guest may take the empty site or lie beside it, and the removed atom joins its own pure element (face-centred cubic Al; hexagonal close-packed Ti), so those energies are lower in a crystal that is poor in that element, and the sites are not for one equilibrium. A binding energy is that gained when an interstitial guest meets a vacancy that is already there. A solubility is the guests per host atom in equilibrium with 1 bar of each named gas, for an ideal gas and guests that don't meet. Above about −2 it only says how far the guest's activity must fall for the solution to be dilute, and any compound that the guest forms with the host would cap it. Values at a temperature count the guest's own harmonic vibrations and its equivalent places, but not the host's vibrations, expansion, melting or changes of phase, which can be worth a decade or two. A relaxation volume is the defect's swelling of the crystal at a fixed shape: the rise in the cell's pressure times its volume, over the bulk modulus for an even scaling of the perfect crystal. A free crystal's can differ much where the crystal is anisotropic or its atoms shift under pressure, and a small one even in sign. The strain energy is roughly what the even swelling would release, and hasn't been taken off.", "known_errors": "We found no sound measurement for this sort of guest and host, so these values are unchecked. In tests, a still finer mesh moved solution and binding energies by up to 0.07 eV (6%) in eight cases, harder datasets at 600 eV by up to 0.04 eV (1%) in six, and a self-consistent density moved five solution energies by up to 0.03 eV (1%). Seventeen metals' vacancies were within 3% of a second program's. The fine mesh's own correction can be 0.6 eV (20 to 60%), so the other methods, which borrow it, aren't wholly independent. The cell's size wasn't tested. Relaxation volumes come from the coarse mesh, and were up to 12% off for five interstitials, and probably about 20% for copper's vacancy, though one doubtful test gave 50%.", "host": {"name": "TiAl₃", "structure": "TiAl₃ type", "space_group": "I4/mmm (139)", "r²SCAN lattice constants, Å": [3.824, 3.824, 8.559], "r²SCAN bulk modulus, under a uniform stretch with no relaxation, GPa": 115, "supercell": "108 sites, about 11 Å or more from their images", "formation energy, eV per atom": {"r²SCAN": -0.44, "r²SCAN+rVV10": -0.44, "PBEsol": -0.4, "RPBE": -0.39}, "r²SCAN mean Bader charges, e": {"Ti": 0.91, "Al": -0.31}}, "forms": {"as an interstitial": {"solution energy, eV": {"from P₂ gas": {"static": {"r²SCAN": 0.47, "r²SCAN+rVV10": 0.29, "PBEsol": 0.23, "RPBE": 0.83}, "with zero-point energies": {"r²SCAN": 0.5, "r²SCAN+rVV10": 0.32, "PBEsol": 0.26, "RPBE": 0.86}}, "from PH₃, leaving H₂": {"static": {"r²SCAN": 1.44, "r²SCAN+rVV10": 1.27, "PBEsol": 1.3, "RPBE": 1.64}, "with zero-point energies": {"r²SCAN": 1.26, "r²SCAN+rVV10": 1.09, "PBEsol": 1.12, "RPBE": 1.47}}}, "agreement": "r²SCAN, r²SCAN+rVV10, PBEsol and RPBE put the static solution energy from P₂ gas from 0.23 to 0.83 eV, a spread of 128% of r²SCAN's value.", "log₁₀ of the solubility in this form": {"under P₂": {"100 °C": {"r²SCAN": -11.7, "r²SCAN+rVV10": -9.3, "PBEsol": -8.5, "RPBE": -16.6}, "400 °C": {"r²SCAN": -8.7, "r²SCAN+rVV10": -7.4, "PBEsol": -6.9, "RPBE": -11.4}, "800 °C": {"r²SCAN": -7.2, "r²SCAN+rVV10": -6.4, "PBEsol": -6.1, "RPBE": -9.0}}, "under PH₃ and H₂": {"100 °C": {"r²SCAN": -18.0, "r²SCAN+rVV10": -15.7, "PBEsol": -16.2, "RPBE": -20.8}, "400 °C": {"r²SCAN": -9.8, "r²SCAN+rVV10": -8.5, "PBEsol": -8.8, "RPBE": -11.3}, "800 °C": {"r²SCAN": -5.8, "r²SCAN+rVV10": -5.0, "PBEsol": -5.2, "RPBE": -6.8}}}, "r²SCAN's lowest form": {"form": "The guest lies 1.2 Å from the nearest site, which is one of Al. Site with no atom of its own within 0.7 Å: Al (1.2 Å from the guest). An atom of Al (2.3 Å from the guest) lies off the sites, or shares one.", "guest's nearest atoms' distances, Å": {"Al": [2.27, 2.37, 2.37, 2.37, 2.37], "Ti": [2.81, 2.81, 2.81, 2.81]}, "guest's Bader charge, e": -3.01, "guest's Bader volume, Å³": 25.2, "quanta of the guest's vibrations, meV": [37, 37, 44], "relaxation volume, Å³": 13.3, "strain energy of the fixed cell, eV": 0.04, "atoms around the guest (x y z from it, Å)": "Al 0.00 0.00 -2.27; Al -2.13 0.00 1.05; Al 2.13 0.00 1.05; Al 0.00 2.13 1.05; Al 0.00 -2.13 1.05; Ti 1.80 -1.80 -1.18; Ti -1.80 -1.80 -1.18; Ti 1.80 1.80 -1.18; Ti -1.80 1.80 -1.18; Ti 0.00 0.00 3.02"}}, "at the Al vacancy": {"site": "Al has 2 kinds of site, and its lowest vacancy found is on the Wyckoff site 2b with or without the guest.", "lone vacancy's formation energy, eV": {"r²SCAN": 2.55, "r²SCAN+rVV10": 2.61, "PBEsol": 2.56, "RPBE": 2.29}, "solution energy, with the making of the vacancy, eV": {"from P₂ gas": {"static": {"r²SCAN": -1.43, "r²SCAN+rVV10": -1.65, "PBEsol": -1.84, "RPBE": -1.06}, "with zero-point energies": {"r²SCAN": -1.41, "r²SCAN+rVV10": -1.63, "PBEsol": -1.82, "RPBE": -1.04}}, "from PH₃, leaving H₂": {"static": {"r²SCAN": -0.46, "r²SCAN+rVV10": -0.67, "PBEsol": -0.77, "RPBE": -0.26}, "with zero-point energies": {"r²SCAN": -0.65, "r²SCAN+rVV10": -0.86, "PBEsol": -0.96, "RPBE": -0.44}}}, "binding energy, eV": {"static": {"r²SCAN": 4.45, "r²SCAN+rVV10": 4.55, "PBEsol": 4.62, "RPBE": 4.18}, "with zero-point energies": {"r²SCAN": 4.46, "r²SCAN+rVV10": 4.56, "PBEsol": 4.64, "RPBE": 4.19}}, "agreement": "r²SCAN, r²SCAN+rVV10, PBEsol and RPBE put the static binding energy from 4.18 to 4.62 eV, a spread of 10% of r²SCAN's value.", "log₁₀ of the vacancies per host atom that would trap half of the guests": {"100 °C": {"r²SCAN": -60.8, "r²SCAN+rVV10": -62.2, "PBEsol": -63.2, "RPBE": -57.2}, "400 °C": {"r²SCAN": -34.0, "r²SCAN+rVV10": -34.8, "PBEsol": -35.3, "RPBE": -32.0}, "800 °C": {"r²SCAN": -21.6, "r²SCAN+rVV10": -22.1, "PBEsol": -22.4, "RPBE": -20.3}}, "in r²SCAN": {"form": "The guest is on a site of Al, 0.0 Å from its centre.", "guest's nearest atoms' distances, Å": {"Ti": [2.52, 2.52, 2.52, 2.52], "Al": [2.92, 2.92, 2.92, 2.92, 2.92, 2.92, 2.92, 2.92]}, "guest's Bader charge, e": -1.61, "guest's Bader volume, Å³": 21.0, "quanta of the guest's vibrations, meV": [22, 34, 34], "relaxation volume, Å³": -5.3, "strain energy of the fixed cell, eV": 0.01, "atoms around the guest (x y z from it, Å)": "Ti 1.78 -1.78 0.00; Ti -1.78 -1.78 0.00; Ti 1.78 1.78 0.00; Ti -1.78 1.78 0.00; Al 0.00 -1.91 -2.21; Al 1.91 0.00 -2.21; Al -1.91 0.00 -2.21; Al 0.00 1.91 -2.21; Al -1.91 0.00 2.21; Al 1.91 0.00 2.21; Al 0.00 1.91 2.21; Al 0.00 -1.91 2.21"}}, "at the Ti vacancy": {"lone vacancy's formation energy, eV": {"r²SCAN": 2.73, "r²SCAN+rVV10": 2.78, "PBEsol": 2.59, "RPBE": 2.4}, "solution energy, with the making of the vacancy, eV": {"from P₂ gas": {"static": {"r²SCAN": 0.99, "r²SCAN+rVV10": 0.78, "PBEsol": 0.39, "RPBE": 1.08}, "with zero-point energies": {"r²SCAN": 1.01, "r²SCAN+rVV10": 0.8, "PBEsol": 0.41, "RPBE": 1.1}}, "from PH₃, leaving H₂": {"static": {"r²SCAN": 1.96, "r²SCAN+rVV10": 1.76, "PBEsol": 1.46, "RPBE": 1.89}, "with zero-point energies": {"r²SCAN": 1.76, "r²SCAN+rVV10": 1.56, "PBEsol": 1.27, "RPBE": 1.7}}}, "binding energy, eV": {"static": {"r²SCAN": 2.21, "r²SCAN+rVV10": 2.29, "PBEsol": 2.43, "RPBE": 2.15}, "with zero-point energies": {"r²SCAN": 2.22, "r²SCAN+rVV10": 2.3, "PBEsol": 2.44, "RPBE": 2.16}}, "agreement": "r²SCAN, r²SCAN+rVV10, PBEsol and RPBE put the static binding energy from 2.15 to 2.43 eV, a spread of 13% of r²SCAN's value.", "log₁₀ of the vacancies per host atom that would trap half of the guests": {"100 °C": {"r²SCAN": -31.2, "r²SCAN+rVV10": -32.2, "PBEsol": -34.1, "RPBE": -30.4}, "400 °C": {"r²SCAN": -17.9, "r²SCAN+rVV10": -18.5, "PBEsol": -19.5, "RPBE": -17.4}, "800 °C": {"r²SCAN": -11.7, "r²SCAN+rVV10": -12.1, "PBEsol": -12.7, "RPBE": -11.4}}, "in r²SCAN": {"form": "The guest is on a site of Al, 0.18 Å from its centre. An atom of Al (2.6 Å from the guest) stands on a site of Ti.", "guest's nearest atoms' distances, Å": {"Ti": [2.44, 2.52, 2.52], "Al": [2.64, 2.84, 2.84, 2.84, 2.84, 3.0, 3.0, 3.0, 3.0]}, "guest's Bader charge, e": -1.69, "guest's Bader volume, Å³": 21.5, "quanta of the guest's vibrations, meV": [21, 33, 34], "relaxation volume, Å³": -2.9, "strain energy of the fixed cell, eV": 0.0, "atoms around the guest (x y z from it, Å)": "Ti -1.72 1.72 0.00; Ti -1.65 -1.90 0.00; Ti 1.90 1.65 0.00; Al 1.87 -1.87 0.00; Al -1.79 -0.11 -2.20; Al 0.11 1.79 -2.20; Al -1.79 -0.11 2.20; Al 0.11 1.79 2.20; Al 0.09 -2.03 -2.21; Al 2.03 -0.09 -2.21; Al 2.03 -0.09 2.21; Al 0.09 -2.03 2.21"}}}, "run_times": ["a perfect crystal, relaxed in r²SCAN in VASP, 4 runs (1 to 4 atoms): 50 to 917 s each on 32 vCPUs (AMD EPYC, Intel Xeon).", "a perfect crystal, relaxed in PBEsol in VASP, 3 runs (1 to 4 atoms): 27 to 326 s each on 32 vCPUs (AMD EPYC).", "a perfect crystal, relaxed in RPBE in VASP, 3 runs (1 to 4 atoms): 27 to 406 s each on 32 vCPUs (AMD EPYC).", "a perfect crystal, relaxed in r²SCAN+rVV10 in VASP, 3 runs (1 to 4 atoms): 52 to 873 s each on 32 vCPUs (AMD EPYC).", "a reference gas, relaxed in r²SCAN in VASP, with its vibrations, 3 runs (2 to 4 atoms): 186 to 377 s each on 16 vCPUs (AMD EPYC).", "a reference gas, relaxed in PBEsol in VASP, with its vibrations, 3 runs (2 to 4 atoms): 65 to 195 s each on 16 vCPUs (AMD EPYC, Intel Xeon).", "a reference gas, relaxed in RPBE in VASP, with its vibrations, 3 runs (2 to 4 atoms): 90 to 153 s each on 16 vCPUs (AMD EPYC).", "a reference gas, relaxed in r²SCAN+rVV10 in VASP, with its vibrations, 3 runs (2 to 4 atoms): 446 to 859 s each on 16 vCPUs (AMD EPYC).", "single points in r²SCAN and r²SCAN+rVV10 in VASP, with Bader charges by critic2, and r²SCAN's levels on the fine mesh, 9 runs (107 to 109 atoms): 2,656 to 4,564 s each on 32 vCPUs (AMD EPYC, Intel Xeon).", "a PBEsol single point in VASP, on the coarse mesh, 9 runs (107 to 109 atoms): 307 to 594 s each on 16 vCPUs (AMD EPYC, Intel Xeon).", "a RPBE single point in VASP, on the coarse mesh, 9 runs (107 to 109 atoms): 467 to 1,000 s each on 16 vCPUs (AMD EPYC, Intel Xeon).", "a search for forms and paths with the learned potential PET-MAD-S 1.6, which only proposes structures (109 atoms): 758 s on 8 vCPUs (AMD EPYC).", "a search for forms and paths with the learned potential PET-OMat-S 1.0, which only proposes structures (109 atoms): 499 s on 8 vCPUs (AMD EPYC).", "the choice of the next runs, with any further paths from the learned potential PET-MAD-S 1.6, 4 runs: 2 to 3 s each on 4 vCPUs (AMD EPYC, Intel Xeon).", "a r²SCAN single point in VASP, to screen a proposed structure, 29 runs (107 to 109 atoms): 339 to 2,027 s each on 16 vCPUs (AMD EPYC, Intel Xeon).", "a r²SCAN relaxation in VASP, with the guest's force constants, 4 runs (108 to 109 atoms): 1,077 to 1,800 s each on 32 vCPUs (AMD EPYC, Intel Xeon).", "a r²SCAN search for a saddle in VASP, with the guest's force constants and a descent to its ends, 3 runs (109 atoms): 3,418 to 4,133 s each on 32 vCPUs (AMD EPYC, Intel Xeon).", "PBEsol single points in VASP, with and without spin, 4 runs (108 to 109 atoms): 976 to 1,266 s each on 16 vCPUs (AMD EPYC).", "a search for single sites' forms with the learned potential PET-MAD-S 1.6, which only proposes structures, 2 runs (107 atoms): 213 to 386 s each on 4 vCPUs (AMD EPYC).", "a search for single sites' forms with the learned potential PET-OMat-S 1.0, which only proposes structures, 2 runs (107 atoms): 177 to 222 s each on 4 vCPUs (AMD EPYC).", "a r²SCAN relaxation in VASP, 3 runs (107 atoms): 594 to 617 s each on 32 vCPUs (AMD EPYC, Intel Xeon).", "a search for the guest's forms at a vacancy with the learned potential PET-MAD-S 1.6, which only proposes structures, 4 runs (108 atoms): 178 to 403 s each on 8 vCPUs (AMD EPYC).", "a search for the guest's forms at a vacancy with the learned potential PET-OMat-S 1.0, which only proposes structures, 2 runs (108 atoms): 166 to 235 s each on 8 vCPUs (AMD EPYC)."]}